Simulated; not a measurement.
{"material": "Fm-3m YSb(100) on R-3m Sr₃P₂O₈(01-12)", "family": "metals on semiconductors and insulators", "design": {"substrate": "Sr3P2O8", "film": "YSb", "fit": 1}, "method": "One abrupt interface between two stoichiometric slabs in vacuum, at 0 K, with the film strained to the substrate. Indices are on the axes of each space group's standard setting. Each crystal was relaxed beforehand in r²SCAN+rVV10 in VASP. The learned potential PET-MAD ranked its faces and endings, and with D3 chose the arrangement, and but for magnetic metals and some other magnets set the film's thinning and inner displacements and each slab's far face, which DFT holds as they are. r²SCAN+rVV10 in our DFT code (PAW, 480 eV, dipole correction) relaxed up to 6 Å on each side of the interface, and the same atoms of each slab alone, for up to three pairs of endings. The values are those of the pair with the highest work of separation less the cost of its two cuts, which is the potential's less what the bare slabs gain in DFT. Band edges are those of the unstrained bulk crystals in HSE06, plus any spin–orbit shift from r²SCAN in VASP, lined up by the atoms' potentials in each slab's middle, and followed to the interface along any field there.", "check_against_measurements": {"summary": "The barriers were compared with published measurements on 249 pairs, whatever face was measured and with a pair's two barriers related by its measured gap, and were 0.45 eV off for electrons and 0.53 for holes (root mean square), with the largest misses on wide gaps. Their differences between two substrates under one metal beat predicting none, though for electrons only narrowly without the gaps of over 5 eV, but those between two metals on one substrate didn't: they were 0.44 eV off against 0.38, though 70% of those measured at 0.2 eV or more had the right sign. The works were compared with those of 62 pairs, mostly from liquid drops on ceramics or glass and then raised by 28% (the median by which the solid metals' calculated surface energies exceed their liquids' measured surface tensions), and were 0.76 J/m² too high on average, most of all on nitrides, SiC and diamond, and their differences were worse than predicting none (1.04 against 0.54 J/m²). The dipole is unchecked. Where two metals' barriers were calculated to differ by 0.65 eV or more, the measured difference was typically a third of that, so a ranking of metals is the calculation's, and may not hold in real contacts. The 25 electron barriers that were calculated at 0.6 eV or less, with 1.5 eV or more for holes, were 0.5 eV too low on average. About a fifth of the library was added after this comparison: most of its magnets, ordered alloys and semimetals, every crystal of over 24 atoms, and those with Pr, Nd or a noble gas. Eleven electron barriers with those metals, seven of them Cr's, were then 0.77 eV off, or 0.43 without Cr on BN, which was 2.2 eV too low. Three more were stopped unfinished.", "properties": {"electron barrier": {"bar": "missed, with an error in a change of substrate of 0.63 eV, against a bar of 0.40 and 1.31 for predicting no change", "least_change_taken_as_resolved": "0.65 eV"}, "hole barrier": {"bar": "missed, with an error in a change of substrate of 0.80 eV, against a bar of 0.40 and 1.71 for predicting no change", "least_change_taken_as_resolved": "0.8 eV"}}, "failed": {"a barrier's change between two metals on one substrate": "an error of 0.44 eV, against a bar of 0.40 and 0.38 for predicting no change", "work of separation": "an error in a change of 1.04 J/m², against a bar of 0.45 and 0.54 for predicting no change"}}, "known_limit": "Against measurements of liquid metals on crystals with a gap, this method's works of separation did worse than predicting no change. They are those of ideal, clean faces, and can be many times the measured ones, above all on diamond, SiC and nitrides. Our DFT code often warns that a k-mesh, which is shifted off Γ, lacks the crystal's symmetry. For 107 bulk crystals with that warning, the HSE06 gaps were within 0.1 eV of VASP's. Its effect on the slabs is untested.", "warnings": ["Nothing tests how far the two crystals would react in time, or whether this interface could be grown. Other faces, endings or oxygen contents can give very different values."], "caution": "Some of these results are doubtful; see the notes after them.", "substrate": {"formula": "Sr3P2O8", "space_group": "R-3m", "lattice_lengths_A": [5.363, 5.363, 19.742], "face": "(01-12)", "cells_in_the_ending": 1, "outer_planes_before_relaxing": "SrO, O at 0.4 Å, P at 1.1 Å, SrO₄ at 1.9 Å", "on_the_relaxed_bare_face": "each element's outermost atom lies at a depth of 0.0 Å for O, 0.5 Å for Sr and 1.1 Å for P", "hse06_gap_eV": 7.53, "r2scan_rvv10_gap_without_spin_orbit_coupling_eV": 6.48, "spin_orbit_coupling_included": true, "bare_ionisation_energy_eV": 7.07, "bare_electron_affinity_eV": -0.47}, "film": {"formula": "YSb", "space_group": "Fm-3m", "lattice_lengths_A": [6.192, 6.192, 6.192], "face": "(100)", "cells_in_the_ending": 1, "outer_planes_before_relaxing": "YSb, YSb at 3.1 Å", "on_the_relaxed_bare_face": "each element's outermost atom lies at a depth of 0.0 Å for Sb and 0.2 Å for Y", "note": "The lattice lengths are the unstrained crystal's, and the bare levels the strained film's.", "bare_work_function_eV": 4.04}, "fit": "6 cells of YSb(100) on 3 of Sr₃P₂O₈(01-12), with [011] along [20-2-1], in 117.0 Å² and 243 atoms; the film is strained by +3.9% and −2.1% in the plane and +0.0% along its normal", "values": {"electron_barrier_eV": 2.72, "hole_barrier_eV": 4.82, "work_of_separation_J_per_m2": 0.73, "shortest_distance_across_A": 2.34, "interface_dipole_eV": 1.8}, "standard_errors": {}, "definitions": {"electron_barrier_eV": "The substrate's conduction edge less the Fermi level.", "hole_barrier_eV": "The Fermi level less the substrate's valence edge.", "work_of_separation_J_per_m2": "The energy to part the interface into two relaxed slabs, with the film still strained.", "shortest_distance_across_A": "The shortest distance between an atom of the substrate and one of the film.", "interface_dipole_eV": "How far joining raises the film's levels against the substrate's, from where a common vacuum level puts them."}, "search": ["the learned potential PET-MAD, with D3's dispersion, relaxed 32 placings, and has a work of separation of 0.86 J/m² for this one", "Sr₃P₂O₈ ends, before relaxing and in one cell of its face, in SrO, O at 0.4 Å, P at 1.1 Å, SrO₄ at 1.9 Å", "YSb ends, before relaxing and in one cell of its face, in YSb, YSb at 3.1 Å"], "other_endings": [], "bonding": "shortest distance across 2.34 Å (Y–O, the film's atom first); contacts within 1.17 times their covalent radii and 0.7 Å of both atoms' shortest: Y–O 4.3 per nm² at 2.34–2.53 Å, Y–P 0.9 per nm² at 3.11 Å, Sb–Sr 2.6 per nm² at 3.15–3.33 Å, Y–Sr 0.9 per nm² at 3.68 Å", "structure": {"cell_A": [[5.363, 7.273, 0.0], [-10.727, 7.273, 0.0], [0.0, 0.0, 46.08]], "symbols": "O Sr O P O O Sr O O P O Sr O O Sr O P O O Sr O O P O Sr O O Sr O P O O Sr O O P O Sr O O Sr O P O O Sr O O P O Sr O O Sr O P O O Sr O O P O Sr O O Sr O P O O Sr O O P O Sr O O Sr O P O O Sr O O P O Sr O O Sr O P O O Sr O O P O Sr O O Sr O P O O Sr O O P O Sr O O Sr O P O O Sr O O P O Sr O O Sr O P O O Sr O O P O Sr O O Sr O P O O Sr O O P O Sr O O Sr O P O O Sr O O P O Sr O O Sr O P O O Sr O O P O Sr O O Sr O P O O Sr O O P O Sr O Y Sb Y Sb Y Sb Y Sb Y Sb Y Sb Y Sb Y Sb Y Sb Y Sb Y Sb Y Sb Y Sb Y Sb Y Sb Y Sb Y Sb Y Sb Y Sb Y Sb Y Sb Y Sb Y Sb Y Sb", "substrate_atoms": 195, "positions_from_the_learned_potential_A": [[-2.68, 10.96, 6.72], [-5.36, 10.32, 7.21], [-8.04, 6.2, 7.33], [-2.68, 12.04, 7.81], [-1.38, 8.83, 8.65], [-3.99, 8.83, 8.65], [-5.36, 13.98, 8.83], [-3.95, 11.82, 8.72], [-1.41, 11.81, 8.73], [-2.68, 8.65, 9.46], [-8.04, 7.27, 10.14], [-5.36, 10.24, 10.5], [-2.68, 9.74, 10.58], [-5.36, 12.82, 11.04], [-2.68, 12.31, 11.11], [-5.36, 8.02, 11.47], [-5.36, 13.92, 12.13], [-4.11, 10.75, 12.82], [-1.26, 10.75, 12.82], [-2.68, 8.61, 12.92], [-6.62, 6.48, 13.01], [-9.47, 6.48, 13.01], [-0.0, 10.58, 13.7], [-0.0, 9.2, 14.35], [-2.68, 12.21, 14.65], [-5.36, 11.68, 14.79], [-2.68, 7.53, 15.25], [-5.36, 14.27, 15.39], [-2.68, 10.0, 15.69], [-2.68, 8.62, 16.34], [-6.79, 5.45, 17.02], [-3.94, 12.73, 17.02], [-5.36, 10.59, 17.12], [-3.94, 8.45, 17.22], [-1.42, 8.45, 17.22], [-2.68, 12.56, 17.9], [-2.68, 11.18, 18.56], [-5.36, 14.18, 18.85], [-8.04, 6.38, 18.99], [-5.36, 9.5, 19.45], [-2.68, 8.97, 19.59], [-5.36, 11.98, 19.89], [-5.36, 10.6, 20.54], [-4.11, 7.43, 21.23], [-1.26, 7.43, 21.23], [-2.68, 12.57, 21.32], [-1.26, 10.43, 21.42], [-4.11, 10.43, 21.42], [-5.36, 7.28, 22.1], [-5.34, 5.92, 22.8], [-2.69, 8.84, 23.08], [-5.36, 8.38, 23.2], [-2.63, 11.32, 23.65], [-5.36, 10.95, 23.7], [-8.05, 6.54, 24.0], [-2.67, 12.45, 24.72], [-1.55, 8.78, 26.23], [-3.91, 9.44, 25.64], [-5.34, 7.18, 25.41], [-3.98, 12.28, 25.53], [-6.74, 5.03, 25.55], [-2.93, 9.13, 26.81], [-3.69, 8.01, 27.6], [-5.52, 10.9, 27.03], [-2.7, 10.38, 27.73], [2.68, 3.68, 6.72], [-0.0, 3.05, 7.21], [2.69, 6.2, 7.33], [2.68, 4.77, 7.81], [-6.74, 8.83, 8.65], [-9.35, 8.83, 8.65], [0.0, 6.7, 8.83], [1.41, 4.54, 8.72], [-6.77, 11.81, 8.73], [-8.05, 8.65, 9.46], [2.68, 7.27, 10.14], [0.0, 2.97, 10.5], [-8.05, 9.74, 10.58], [-0.0, 5.54, 11.04], [2.68, 5.03, 11.11], [0.0, 0.75, 11.47], [0.0, 6.64, 12.13], [1.26, 3.48, 12.82], [-6.62, 10.75, 12.82], [-8.04, 8.61, 12.92], [4.11, 6.48, 13.01], [1.26, 6.48, 13.01], [-5.36, 10.58, 13.7], [-5.36, 9.2, 14.35], [2.68, 4.93, 14.65], [0.0, 4.4, 14.79], [-8.04, 7.53, 15.25], [0.0, 7.0, 15.39], [-8.04, 10.0, 15.69], [-8.04, 8.62, 16.34], [3.94, 5.45, 17.02], [1.42, 5.45, 17.02], [0.0, 3.32, 17.12], [-9.3, 8.45, 17.22], [-6.79, 8.45, 17.22], [2.68, 5.29, 17.9], [2.68, 3.9, 18.56], [0.0, 6.91, 18.85], [2.68, 6.38, 18.99], [0.0, 2.23, 19.45], [-8.04, 8.97, 19.59], [0.0, 4.71, 19.89], [0.0, 3.33, 20.54], [-9.47, 7.43, 21.23], [-6.62, 7.43, 21.23], [2.68, 5.3, 21.32], [-6.62, 10.43, 21.42], [1.26, 3.16, 21.42], [-0.0, 0.01, 22.1], [-5.37, 13.19, 22.81], [-8.03, 8.86, 23.04], [-0.01, 1.12, 23.19], [2.73, 4.19, 23.66], [0.03, 3.69, 23.69], [2.6, 6.67, 24.16], [2.67, 5.27, 24.78], [-6.83, 9.28, 25.53], [1.38, 2.17, 25.45], [-5.19, 14.42, 25.35], [1.39, 5.01, 25.6], [-6.76, 12.41, 25.61], [-8.13, 9.0, 26.34], [-8.3, 7.55, 26.67], [0.03, 3.52, 27.06], [-8.09, 9.92, 27.6], [-2.68, 3.68, 6.72], [-0.0, 10.32, 7.21], [-2.67, 6.2, 7.33], [-2.68, 4.77, 7.81], [-1.38, 1.55, 8.65], [1.38, 8.83, 8.65], [-5.36, 6.7, 8.83], [-3.95, 4.54, 8.72], [-1.41, 4.54, 8.73], [2.68, 8.65, 9.46], [-2.68, 7.27, 10.14], [0.0, 10.24, 10.5], [-2.68, 2.47, 10.58], [-5.36, 5.54, 11.04], [-2.68, 5.03, 11.11], [0.0, 8.02, 11.47], [-5.36, 6.64, 12.13], [-4.11, 3.48, 12.82], [-1.26, 3.48, 12.82], [2.68, 8.61, 12.92], [-1.26, 6.48, 13.01], [-4.11, 6.48, 13.01], [-0.0, 3.31, 13.7], [-0.0, 1.93, 14.35], [-2.68, 4.93, 14.65], [-5.36, 4.4, 14.79], [2.68, 7.53, 15.25], [-5.36, 7.0, 15.39], [-2.68, 2.73, 15.69], [2.68, 8.62, 16.34], [-1.42, 5.45, 17.02], [-3.94, 5.45, 17.02], [0.0, 10.59, 17.12], [1.42, 8.45, 17.22], [-1.42, 1.18, 17.22], [-2.68, 5.29, 17.9], [-2.68, 3.9, 18.56], [-5.36, 6.91, 18.85], [-2.68, 6.38, 18.99], [0.0, 9.5, 19.45], [2.68, 8.97, 19.59], [-5.36, 4.71, 19.89], [0.0, 10.6, 20.54], [1.26, 7.43, 21.23], [4.11, 7.43, 21.23], [-2.68, 5.3, 21.32], [-1.26, 3.16, 21.42], [-4.11, 3.16, 21.42], [-0.0, 7.28, 22.1], [-0.0, 5.91, 22.8], [2.69, 8.85, 23.07], [-0.04, 8.38, 23.21], [-2.64, 4.19, 23.69], [-5.3, 3.7, 23.67], [-2.67, 6.67, 24.26], [-2.67, 5.24, 24.84], [-1.52, 1.79, 25.75], [1.36, 9.37, 25.37], [0.06, 7.12, 25.43], [-3.99, 5.05, 25.62], [-1.4, 5.02, 25.68], [2.46, 9.07, 26.43], [2.07, 7.76, 27.16], [-0.08, 10.88, 27.06], [-2.96, 2.85, 27.55], [-4.96, 10.42, 39.12], [-8.08, 9.82, 39.36], [-8.08, 9.82, 36.21], [-4.95, 10.43, 36.13], [-5.0, 10.37, 33.13], [-8.12, 9.82, 33.11], [-8.11, 9.73, 29.89], [-5.11, 10.44, 30.15], [-1.38, 8.0, 39.12], [-4.51, 7.4, 39.36], [-4.5, 7.4, 36.21], [-1.38, 8.0, 36.13], [-1.32, 8.06, 33.01], [-4.45, 7.4, 33.05], [-4.26, 7.46, 29.74], [-1.13, 8.01, 29.89], [2.19, 5.58, 39.12], [-0.93, 4.97, 39.36], [-0.93, 4.97, 36.21], [2.2, 5.58, 36.13], [2.2, 5.6, 33.02], [-0.95, 4.99, 33.23], [-0.97, 5.05, 30.33], [2.2, 5.53, 29.89], [-7.64, 6.79, 39.12], [-5.4, 13.46, 39.36], [-5.4, 13.46, 36.21], [-7.64, 6.79, 36.13], [-7.55, 6.82, 33.01], [-5.39, 13.46, 33.2], [-5.37, 13.51, 30.27], [-7.6, 6.7, 29.89], [-4.06, 4.36, 39.12], [-1.83, 11.03, 39.36], [-1.82, 11.03, 36.21], [-4.06, 4.37, 36.13], [-4.13, 4.35, 33.05], [-1.88, 11.04, 33.12], [-2.11, 10.94, 29.99], [-4.13, 4.44, 30.02], [-0.49, 1.94, 39.12], [1.75, 8.61, 39.36], [1.75, 8.61, 36.21], [-0.48, 1.94, 36.13], [-0.51, 1.94, 33.08], [1.78, 8.62, 33.05], [1.95, 8.61, 29.38], [-0.45, 1.98, 29.96]], "relaxed_positions_A": [[-2.68, 10.96, 6.72], [-5.36, 10.32, 7.21], [-8.04, 6.2, 7.33], [-2.68, 12.04, 7.81], [-1.38, 8.83, 8.65], [-3.99, 8.83, 8.65], [-5.36, 13.98, 8.83], [-3.95, 11.82, 8.72], [-1.41, 11.81, 8.73], [-2.68, 8.65, 9.46], [-8.04, 7.27, 10.14], [-5.36, 10.24, 10.5], [-2.68, 9.74, 10.58], [-5.36, 12.82, 11.04], [-2.68, 12.31, 11.11], [-5.36, 8.02, 11.47], [-5.36, 13.92, 12.13], [-4.11, 10.75, 12.82], [-1.26, 10.75, 12.82], [-2.68, 8.61, 12.92], [-6.62, 6.48, 13.01], [-9.47, 6.48, 13.01], [0.0, 10.58, 13.7], [0.0, 9.2, 14.35], [-2.68, 12.21, 14.65], [-5.36, 11.68, 14.79], [-2.68, 7.53, 15.25], [-5.36, 14.27, 15.39], [-2.68, 10.0, 15.69], [-2.68, 8.62, 16.34], [-6.79, 5.45, 17.02], [-3.94, 12.73, 17.02], [-5.36, 10.59, 17.12], [-3.94, 8.45, 17.22], [-1.42, 8.45, 17.22], [-2.68, 12.56, 17.9], [-2.68, 11.18, 18.56], [-5.36, 14.18, 18.85], [-8.04, 6.38, 18.99], [-5.36, 9.5, 19.45], [-2.68, 8.97, 19.59], [-5.36, 11.98, 19.89], [-5.36, 10.6, 20.54], [-4.11, 7.43, 21.23], [-1.26, 7.43, 21.23], [-2.68, 12.57, 21.32], [-1.26, 10.43, 21.42], [-4.11, 10.43, 21.42], [-5.36, 7.25, 22.1], [-5.34, 5.86, 22.72], [-2.7, 8.83, 23.17], [-5.36, 8.32, 23.23], [-2.64, 11.32, 23.63], [-5.36, 10.94, 23.75], [-8.04, 6.53, 23.93], [-2.67, 12.46, 24.69], [-1.59, 8.81, 26.12], [-3.94, 9.47, 25.58], [-5.44, 7.21, 25.56], [-3.97, 12.32, 25.5], [-6.73, 5.03, 25.5], [-2.95, 9.15, 26.75], [-3.73, 8.04, 27.53], [-5.47, 10.97, 27.06], [-2.71, 10.39, 27.66], [2.68, 3.68, 6.72], [-0.0, 3.05, 7.21], [2.69, 6.2, 7.33], [2.68, 4.77, 7.81], [-6.74, 8.83, 8.65], [-9.35, 8.83, 8.65], [0.0, 6.7, 8.83], [1.41, 4.54, 8.72], [-6.77, 11.81, 8.73], [-8.05, 8.65, 9.46], [2.68, 7.27, 10.14], [0.0, 2.97, 10.5], [-8.05, 9.74, 10.58], [-0.0, 5.54, 11.04], [2.68, 5.03, 11.11], [0.0, 0.75, 11.47], [0.0, 6.64, 12.13], [1.26, 3.48, 12.82], [-6.62, 10.75, 12.82], [-8.04, 8.61, 12.92], [4.11, 6.48, 13.01], [1.26, 6.48, 13.01], [-5.36, 10.58, 13.7], [-5.36, 9.2, 14.35], [2.68, 4.93, 14.65], [0.0, 4.4, 14.79], [-8.04, 7.53, 15.25], [0.0, 7.0, 15.39], [-8.04, 10.0, 15.69], [-8.04, 8.62, 16.34], [3.94, 5.45, 17.02], [1.42, 5.45, 17.02], [0.0, 3.32, 17.12], [-9.3, 8.45, 17.22], [-6.79, 8.45, 17.22], [2.68, 5.29, 17.9], [2.68, 3.9, 18.56], [0.0, 6.91, 18.85], [2.68, 6.38, 18.99], [0.0, 2.23, 19.45], [-8.04, 8.97, 19.59], [0.0, 4.71, 19.89], [0.0, 3.33, 20.54], [-9.47, 7.43, 21.23], [-6.62, 7.43, 21.23], [2.68, 5.3, 21.32], [-6.62, 10.43, 21.42], [1.26, 3.16, 21.42], [-0.0, -0.0, 22.1], [-5.37, 13.17, 22.77], [-8.02, 8.86, 23.06], [0.0, 1.1, 23.2], [2.73, 4.19, 23.63], [0.02, 3.69, 23.74], [2.59, 6.66, 24.1], [2.68, 5.27, 24.76], [-6.8, 9.42, 25.47], [1.39, 2.16, 25.45], [-5.19, 14.45, 25.4], [1.4, 5.01, 25.57], [-6.74, 12.44, 25.57], [-8.07, 9.06, 26.3], [-8.1, 7.57, 26.54], [0.06, 3.56, 27.09], [-8.07, 9.93, 27.59], [-2.68, 3.68, 6.72], [-0.0, 10.32, 7.21], [-2.67, 6.2, 7.33], [-2.68, 4.77, 7.81], [-1.38, 1.55, 8.65], [1.38, 8.83, 8.65], [-5.36, 6.7, 8.83], [-3.95, 4.54, 8.72], [-1.41, 4.54, 8.73], [2.68, 8.65, 9.46], [-2.68, 7.27, 10.14], [0.0, 10.24, 10.5], [-2.68, 2.47, 10.58], [-5.36, 5.54, 11.04], [-2.68, 5.03, 11.11], [0.0, 8.02, 11.47], [-5.36, 6.64, 12.13], [-4.11, 3.48, 12.82], [-1.26, 3.48, 12.82], [2.68, 8.61, 12.92], [-1.26, 6.48, 13.01], [-4.11, 6.48, 13.01], [0.0, 3.31, 13.7], [0.0, 1.93, 14.35], [-2.68, 4.93, 14.65], [-5.36, 4.4, 14.79], [2.68, 7.53, 15.25], [-5.36, 7.0, 15.39], [-2.68, 2.73, 15.69], [2.68, 8.62, 16.34], [-1.42, 5.45, 17.02], [-3.94, 5.45, 17.02], [0.0, 10.59, 17.12], [1.42, 8.45, 17.22], [-1.42, 1.18, 17.22], [-2.68, 5.29, 17.9], [-2.68, 3.9, 18.56], [-5.36, 6.91, 18.85], [-2.68, 6.38, 18.99], [0.0, 9.5, 19.45], [2.68, 8.97, 19.59], [-5.36, 4.71, 19.89], [0.0, 10.6, 20.54], [1.26, 7.43, 21.23], [4.11, 7.43, 21.23], [-2.68, 5.3, 21.32], [-1.26, 3.16, 21.42], [-4.11, 3.16, 21.42], [-0.01, 7.27, 22.11], [-0.0, 5.88, 22.76], [2.68, 8.86, 23.11], [-0.03, 8.35, 23.22], [-2.64, 4.16, 23.67], [-5.3, 3.7, 23.69], [-2.64, 6.64, 24.19], [-2.68, 5.24, 24.81], [-1.53, 1.82, 25.71], [1.36, 9.38, 25.35], [0.07, 7.12, 25.47], [-4.0, 5.07, 25.58], [-1.39, 5.01, 25.65], [2.46, 9.06, 26.41], [2.08, 7.74, 27.1], [-0.07, 10.85, 27.05], [-2.98, 2.83, 27.54], [-4.95, 10.44, 39.12], [-8.08, 9.84, 39.36], [-8.07, 9.84, 36.21], [-4.95, 10.44, 36.13], [-4.97, 10.39, 33.13], [-8.1, 9.83, 33.1], [-8.09, 9.77, 29.93], [-5.08, 10.46, 30.14], [-1.37, 8.02, 39.12], [-4.5, 7.41, 39.36], [-4.5, 7.41, 36.21], [-1.37, 8.02, 36.13], [-1.33, 8.06, 33.03], [-4.46, 7.41, 33.02], [-4.3, 7.48, 29.75], [-1.17, 8.01, 29.86], [2.2, 5.59, 39.12], [-0.93, 4.99, 39.36], [-0.92, 4.99, 36.21], [2.2, 5.6, 36.13], [2.2, 5.61, 33.02], [-0.94, 5.0, 33.19], [-0.95, 5.04, 30.3], [2.19, 5.55, 29.82], [-7.63, 6.8, 39.12], [-5.39, 13.47, 39.36], [-5.39, 13.47, 36.21], [-7.63, 6.81, 36.13], [-7.57, 6.82, 33.01], [-5.38, 13.47, 33.17], [-5.4, 13.5, 30.25], [-7.64, 6.73, 29.81], [-4.05, 4.38, 39.12], [-1.82, 11.05, 39.36], [-1.81, 11.05, 36.21], [-4.05, 4.38, 36.13], [-4.11, 4.36, 33.04], [-1.85, 11.05, 33.08], [-2.06, 10.97, 29.99], [-4.12, 4.45, 29.98], [-0.48, 1.96, 39.12], [1.76, 8.62, 39.36], [1.76, 8.62, 36.21], [-0.48, 1.96, 36.13], [-0.5, 1.95, 33.08], [1.78, 8.63, 33.0], [1.93, 8.65, 29.45], [-0.43, 1.97, 29.92]], "largest_force_eV_per_A": 0.058}, "notes_on_the_results": {"warnings": ["YSb has few states at its Fermi level, which its faces, strain or doping can therefore move, and it's calculated without spin–orbit coupling."]}, "run_times": ["structure search with the learned potential PET-MAD and D3 (243 atoms): 633 s on 16 vCPUs (Intel Xeon).", "r²SCAN+rVV10 potentials and edges of a bulk crystal in our DFT code (13 atoms): 6 s on 16 vCPUs (AMD EPYC).", "HSE06 band edges of a bulk crystal in our DFT code (13 atoms): 11 s on 16 vCPUs (AMD EPYC).", "r²SCAN+rVV10 relaxation of a slab in our DFT code, 3 runs (48 to 243 atoms): 38 to 996 s each on 16 vCPUs (AMD EPYC).", "r²SCAN+rVV10 single point of a slab in our DFT code, 2 runs (195 to 243 atoms): 819 to 1,095 s each on 60 vCPUs (Intel Xeon).", "r²SCAN+rVV10 single point of a slab in our DFT code (48 atoms): 67 s on 16 vCPUs (AMD EPYC)."]}